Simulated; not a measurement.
{"formula": "Ra2ScPaO6", "space_group": "Fm-3m", "property": "orbital make-up of the electronic states", "method": {"name": "r²SCAN, with Löwdin's projections of the states", "program": "our DFT code", "known_error": "In our tests on 61 crystals, our DFT code and VASP agreed within 0.05 eV on a centre and 1 point on a share nine times in ten, but another choice of orbitals often changes a share by 10 to 60% of itself, and typically moves a centre by 0.1 eV, or by 0.3 for an early metal's d and 0.7 for a metal's p."}, "notes": ["Our DFT code projects the states on free atoms' orbitals, made orthogonal by Löwdin's method, and our own script averages over energy, so counts and shares are approximate.", "A shell's centre is the mean energy of the middle 80% of its filled states, over all its element's atoms, and its marks are the means around their 10% and 90% points. Its count includes its share of the bonds, so a formally empty shell has one too.", "What a shell has below the lowest energy that is counted, as in the 2s bands of N, O and F, is left out, so its count can be short.", "Energies are from the valence-band top, and states are counted down to −12 eV. A shell may have gaps between its marks, so its centre is a mean and needn't be a level. Weight in a distant band can pull a mark far out, and the centre too.", "In reality the 5f states of Pa are much changed by spin–orbit coupling and by correlation, which are left out, so their figures are only a rough guide.", "The shares of the highest filled and the lowest empty state are means over any states that are degenerate with them. Those within 0.3 eV can differ, since a flatter band nearby can outweigh that state.", "The rest of the states lies in shells that aren't named, such as most elements' outer s, or in no orbital, as between the atoms. Most metals' empty p shells aren't projected on, so their neighbours' counts and shares take in part of that weight.", "The empty d shell of Ra is projected on for the shares, and not for the counts.", "The d shells of Ra, Sc and Pa are wide enough to take in part of the neighbours' states, so their weight in the filled states can be too high.", "The remaining notes are on the crystal's structure and ground state.", "Nearly all the compounds of Ra from which the hull is built are copies of like elements' compounds, so a missing competing phase is likelier than usual.", "Few compounds of Pa have been made, so a missing competing phase is likelier than usual.", "Where empty 5f levels set the gap, that in r²SCAN can be far narrower than a hybrid functional's, and we haven't tested it against measurement.", "With spin–orbit coupling a gap in r²SCAN is usually too narrow, so it needn't be nearer the real one than the gap without."], "structure": {"cell": {"a": 8.638}, "sites": [["Ra", "8c", 0.25, 0.25, 0.25], ["Sc", "4a", 0, 0, 0], ["Pa", "4b", 0.5, 0.5, 0.5], ["O", "24e", 0.2473, 0, 0]], "relaxed_in": "r²SCAN", "starting_structure": "a guess, made by putting other elements into another crystal's structure, with its cell estimated from like compounds, by learned potentials and a fit to DFT's volumes"}, "values": {"filled_shells": {"Sc 3d": {"electrons_per_atom": 1.2, "centre_eV": -2.16, "lower_mark_eV": -3.7, "upper_mark_eV": -1.0}, "Pa 6d": {"electrons_per_atom": 1.8, "centre_eV": -2.66, "lower_mark_eV": -6.6, "upper_mark_eV": -1.8}, "Pa 5f": {"electrons_per_atom": 1.6, "centre_eV": -1.48, "lower_mark_eV": -2.3, "upper_mark_eV": -0.7}, "O 2p": {"electrons_per_atom": 4.9, "centre_eV": -1.6, "lower_mark_eV": -3.0, "upper_mark_eV": -0.3}}, "shares_within_0.3_eV_of_the_valence_band_top_percent": {"O 2p": 89, "Pa 5f": 2, "Ra 6d": 1, "Sc 3d": 1, "the rest": 7}, "shares_within_0.3_eV_of_the_conduction_band_bottom_percent": {"Pa 5f": 97, "Ra 6d": 2, "the rest": 1}, "shares_of_the_highest_filled_state_percent": {"O 2p": 88, "Pa 5f": 3, "the rest": 8}, "shares_of_the_lowest_empty_state_percent": {"Pa 5f": 99, "the rest": 1}}, "ground_state": {"method": "r²SCAN", "program": "our DFT code", "energy_above_hull_meV_per_atom": 0, "magnetic_order": "none"}, "run_times": {"this_property": ["Our DFT code, r²SCAN single point with density of states, 2 runs (10 atoms, 5×5×5 k-mesh, 11×11×11 k-mesh for the density of states): 7 to 14 s each on 16 vCPUs (Intel Xeon).", "Of these, the runs added for the analysis of the shells (methods run: r²SCAN) used 3.7 vCPU-minutes.", "Of these, the runs added for the analysis of the band edges (methods run: r²SCAN) used 1.9 vCPU-minutes.", "A calculation may also rest on runs that weren't added for it."]}}